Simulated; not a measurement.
{"material": "Aea2 Si₂CN₄(100) on I-42m Cu₂ZnSiTe₄(110)", "family": "junctions of semiconductors and insulators", "design": {"substrate": "Cu2ZnSiTe4", "film": "Si2CN4", "fit": 1}, "method": "One abrupt interface between two stoichiometric slabs in vacuum, at 0 K, with the film strained to the substrate. Indices are on the axes of each space group's standard setting. Each crystal was relaxed beforehand in r²SCAN+rVV10 in VASP. The learned potential PET-MAD ranked its faces and endings, and with D3 chose the arrangement, and but for magnetic metals and some other magnets set the film's thinning and inner displacements and each slab's far face, which DFT holds as they are. r²SCAN+rVV10 in our DFT code (PAW, 480 eV, dipole correction) relaxed up to 6 Å on each side of the interface, and the same atoms of each slab alone, for up to three pairs of endings. The values are those of the pair with the highest work of separation less the cost of its two cuts, which is the potential's less what the bare slabs gain in DFT. Band edges are those of the unstrained bulk crystals in HSE06, plus any spin–orbit shift from r²SCAN in VASP, lined up by the atoms' potentials in each slab's middle, and followed to the interface along any field there.", "check_against_measurements": {"summary": "The valence offsets were compared with published measurements on 103 pairs, whatever face was measured, and the conduction offsets on 40, many of them derived from measured gaps. They were 0.91 and 0.93 eV off (root mean square). Half of the valence offsets were within 0.38 eV, but 19 missed by over 1 eV, and the worst by 3.9 eV. Sorted afterwards, those with a face that is said to be made neutral by a partly filled plane, or with a warning of a field, did no better than predicting no change, and those with a gap of over 6 eV were about 1.2 eV off. The work and the dipole are unchecked. About a fifth of the library was added after this comparison: most of its magnets, ordered alloys and semimetals, every crystal of over 24 atoms, and those with Pr, Nd or a noble gas.", "properties": {"valence offset": {"bar": "missed, with a mean error in a change of 0.92 eV, against a bar of 0.35 and 1.76 for predicting no change", "least_change_taken_as_resolved": "0.95 eV"}, "conduction offset": {"bar": "missed, with a mean error in a change of 0.70 eV, against a bar of 0.35 and 1.42 for predicting no change", "least_change_taken_as_resolved": "0.95 eV"}}}, "known_limit": "Our DFT code often warns that a k-mesh, which is shifted off Γ, lacks the crystal's symmetry. For 107 bulk crystals with that warning, the HSE06 gaps were within 0.1 eV of VASP's. Its effect on the slabs is untested.", "warnings": ["Nothing tests how far the two crystals would react in time, or whether this interface could be grown. Other faces, endings or oxygen contents can give very different values."], "caution": "Some of these results are doubtful; see the notes after them.", "substrate": {"formula": "Cu2ZnSiTe4", "space_group": "I-42m", "lattice_lengths_A": [5.952, 5.952, 11.845], "face": "(110)", "cells_in_the_ending": 1, "outer_planes_before_relaxing": "CuTe, ZnSiTe₂ at 2.1 Å (the cut goes through a plane of Cu₂Te₂, and leaves it partly filled, with CuTe)", "on_the_relaxed_bare_face": "each element's outermost atom lies at a depth of 0.0 Å for Te, 0.8 Å for Cu, 2.1 Å for Si and 2.7 Å for Zn", "hse06_gap_eV": 0.88, "r2scan_rvv10_gap_without_spin_orbit_coupling_eV": 0.5, "spin_orbit_coupling_included": true, "bare_ionisation_energy_eV": 5.31, "bare_electron_affinity_eV": 4.43}, "film": {"formula": "Si2CN4", "space_group": "Aea2", "lattice_lengths_A": [5.447, 13.937, 4.835], "face": "(100)", "cells_in_the_ending": 1, "outer_planes_before_relaxing": "SiN, CN₂ at 0.7 Å, SiN at 1.3 Å, SiN at 2.8 Å", "on_the_relaxed_bare_face": "each element's outermost atom lies at a depth of 0.0 Å for N, 0.3 Å for C and 0.4 Å for Si", "note": "The lattice lengths are the unstrained crystal's, and the bare levels the strained film's.", "hse06_gap_eV": 5.77, "r2scan_rvv10_gap_without_spin_orbit_coupling_eV": 4.9, "spin_orbit_coupling_included": false, "bare_ionisation_energy_eV": 7.7, "bare_electron_affinity_eV": 1.93}, "fit": "3 cells of Si₂CN₄(100) on 2 of Cu₂ZnSiTe₄(110), with [011] along [1-11], in 99.7 Å² and 243 atoms; the film is strained by +0.2% and −1.6% in the plane and +0.7% along its normal", "values": {"valence_offset_eV": -2.18, "conduction_offset_eV": 2.71, "work_of_separation_J_per_m2": 0.45, "shortest_distance_across_A": 1.92, "interface_dipole_eV": 0.21, "alignment": "straddling (type I), with the lower conduction edge in Cu₂ZnSiTe₄ and the higher valence edge in Cu₂ZnSiTe₄"}, "standard_errors": {}, "definitions": {"valence_offset_eV": "The film's valence edge less the substrate's.", "conduction_offset_eV": "The film's conduction edge less the substrate's.", "work_of_separation_J_per_m2": "The energy to part the interface into two relaxed slabs, with the film still strained.", "shortest_distance_across_A": "The shortest distance between an atom of the substrate and one of the film.", "interface_dipole_eV": "How far joining raises the film's levels against the substrate's, from where a common vacuum level puts them."}, "search": ["the learned potential PET-MAD, with D3's dispersion, relaxed 32 placings, and has a work of separation of 0.53 J/m² for this one", "Cu₂ZnSiTe₄ ends, before relaxing and in one cell of its face, in CuTe, ZnSiTe₂ at 2.1 Å (the cut goes through a plane of Cu₂Te₂, and leaves it partly filled, with CuTe)", "Si₂CN₄ ends, before relaxing and in one cell of its face, in SiN, CN₂ at 0.7 Å, SiN at 1.3 Å, SiN at 2.8 Å"], "other_endings": [], "bonding": "shortest distance across 1.92 Å (N–Cu, the film's atom first); contacts within 1.17 times their covalent radii and 0.7 Å of both atoms' shortest: N–Cu 2.0 per nm² at 1.92–1.96 Å, Si–Cu 2.0 per nm² at 2.50–2.52 Å, Si–Te 1.0 per nm² at 2.89 Å", "structure": {"cell_A": [[7.266, 0.0, 0.0], [2.486, 13.723, 0.0], [0.0, 0.0, 60.48]], "symbols": "Cu Te Zn Si Te Te Te Cu Cu Te Zn Si Te Te Te Cu Cu Te Zn Si Te Te Te Cu Cu Te Zn Si Te Te Te Cu Cu Te Zn Si Te Te Te Cu Cu Te Zn Si Te Te Te Cu Cu Te Zn Si Te Te Te Cu Cu Te Zn Si Te Te Te Cu Cu Te Zn Si Te Te Te Cu Cu Te Zn Si Te Te Te Cu Cu Te Zn Si Te Te Te Cu Cu Te Zn Si Te Te Te Cu N Si N C N Si N N Si N C N Si N N Si N C N Si N N Si N C N Si N N Si N C N Si N N Si N C N Si N N Si N C N Si N N Si N C N Si N N Si N C N Si N N Si N C N Si N N Si N C N Si N N Si N C N Si N N Si N C N Si N N Si N C N Si N N Si N C N Si N N Si N C N Si N N Si N C N Si N N Si N C N Si N N Si N C N Si N N Si N C N Si N N Si N C N Si N", "substrate_atoms": 96, "positions_from_the_learned_potential_A": [[4.23, 0.49, 8.66], [6.45, 0.96, 7.89], [2.89, 3.33, 10.68], [9.68, 13.71, 10.02], [2.4, 0.8, 10.22], [5.1, 4.31, 9.81], [6.08, 0.9, 12.15], [5.93, 3.47, 12.09], [3.72, 0.01, 12.26], [1.15, 4.33, 12.33], [7.27, 0.0, 14.33], [2.44, 3.43, 14.33], [4.87, 4.2, 14.33], [2.51, 0.88, 14.33], [1.19, 4.32, 16.37], [3.63, 0.0, 16.43], [6.07, 3.43, 16.43], [6.01, 0.89, 16.5], [2.44, 3.43, 18.54], [7.27, 0.0, 18.54], [2.43, 0.77, 18.54], [4.95, 4.31, 18.54], [6.01, 0.89, 20.57], [6.07, 3.43, 20.64], [3.63, 0.0, 20.64], [1.19, 4.32, 20.71], [7.27, 0.0, 22.75], [2.44, 3.43, 22.75], [4.87, 4.2, 22.75], [2.51, 0.88, 22.75], [1.19, 4.32, 24.78], [3.63, 0.0, 24.85], [6.07, 3.43, 24.85], [6.01, 0.89, 24.92], [2.44, 3.43, 26.96], [7.27, 0.0, 26.96], [2.43, 0.77, 26.96], [4.95, 4.31, 26.96], [6.01, 0.91, 28.99], [5.95, 3.54, 29.2], [3.52, 0.06, 29.2], [1.13, 4.34, 28.99], [2.94, 13.51, 30.62], [2.35, 3.47, 31.04], [4.8, 4.13, 31.42], [2.6, 0.96, 31.47], [8.04, 4.4, 32.74], [0.64, 2.25, 33.88], [1.84, 7.35, 8.66], [4.06, 7.82, 7.89], [7.77, 10.19, 10.68], [4.81, 6.84, 10.02], [7.28, 7.66, 10.22], [2.71, 11.17, 9.81], [3.69, 7.76, 12.15], [3.54, 10.33, 12.09], [1.33, 6.87, 12.26], [6.02, 11.19, 12.33], [4.88, 6.86, 14.33], [7.31, 10.29, 14.33], [2.48, 11.06, 14.33], [7.39, 7.74, 14.33], [6.06, 11.18, 16.37], [8.51, 6.86, 16.43], [3.68, 10.29, 16.43], [3.62, 7.75, 16.5], [7.31, 10.29, 18.54], [4.88, 6.86, 18.54], [7.31, 7.63, 18.54], [2.56, 11.17, 18.54], [3.62, 7.75, 20.57], [3.68, 10.29, 20.64], [8.51, 6.86, 20.64], [6.06, 11.18, 20.71], [4.88, 6.86, 22.75], [7.31, 10.29, 22.75], [2.48, 11.06, 22.75], [7.39, 7.74, 22.75], [6.06, 11.18, 24.78], [8.51, 6.86, 24.85], [3.68, 10.29, 24.85], [3.62, 7.75, 24.92], [7.31, 10.29, 26.96], [4.88, 6.86, 26.96], [7.31, 7.63, 26.96], [2.56, 11.17, 26.96], [3.61, 7.73, 28.98], [3.78, 10.29, 29.05], [8.37, 6.9, 29.2], [6.14, 11.22, 29.04], [5.28, 6.58, 30.66], [7.37, 10.34, 31.1], [2.64, 10.99, 31.23], [7.46, 7.81, 31.41], [6.42, 11.63, 32.92], [4.15, 10.57, 33.19], [5.03, 2.46, 52.59], [5.26, 0.94, 52.14], [6.62, 13.44, 52.24], [5.41, 13.29, 52.26], [7.43, 3.9, 52.29], [5.89, 3.51, 51.64], [6.68, 0.44, 51.35], [6.18, 2.85, 50.03], [7.07, 1.38, 49.93], [1.47, 1.65, 49.83], [2.51, 2.12, 49.44], [3.57, 2.53, 49.06], [5.09, 3.26, 48.77], [6.52, 0.39, 48.61], [5.73, 2.69, 47.28], [5.94, 1.0, 47.11], [4.41, 0.39, 46.73], [5.86, 13.55, 46.54], [0.77, 3.76, 46.37], [6.38, 3.68, 46.03], [7.08, 0.56, 45.88], [6.28, 2.86, 44.52], [7.18, 1.4, 44.37], [1.57, 1.49, 44.03], [2.58, 2.12, 43.86], [3.62, 2.68, 43.66], [5.14, 3.29, 43.29], [6.52, 0.41, 43.13], [5.73, 2.69, 41.8], [5.94, 1.0, 41.63], [4.41, 0.39, 41.25], [5.86, 13.55, 41.06], [0.77, 3.76, 40.88], [6.38, 3.68, 40.55], [7.08, 0.56, 40.4], [6.27, 2.84, 39.05], [7.22, 1.42, 38.91], [1.6, 1.65, 38.58], [2.67, 2.11, 38.24], [3.75, 2.47, 37.87], [5.23, 3.29, 37.75], [6.6, 0.4, 37.64], [6.05, 2.77, 36.3], [6.28, 1.11, 36.08], [4.83, 0.4, 35.5], [6.25, 13.61, 35.55], [1.25, 4.05, 36.24], [6.99, 3.98, 35.47], [0.31, 0.76, 35.01], [3.44, 7.03, 52.59], [3.67, 5.51, 52.14], [2.54, 4.29, 52.24], [1.33, 4.14, 52.26], [5.84, 8.48, 52.29], [4.3, 8.08, 51.64], [5.09, 5.01, 51.35], [4.59, 7.42, 50.03], [5.47, 5.95, 49.93], [7.14, 6.22, 49.83], [8.18, 6.69, 49.44], [1.98, 7.11, 49.06], [3.49, 7.84, 48.77], [4.92, 4.97, 48.61], [4.13, 7.26, 47.28], [4.34, 5.57, 47.11], [2.82, 4.97, 46.73], [1.78, 4.4, 46.54], [6.44, 8.34, 46.37], [4.78, 8.25, 46.03], [5.48, 5.14, 45.88], [4.69, 7.43, 44.52], [5.59, 5.97, 44.37], [7.24, 6.07, 44.03], [8.26, 6.69, 43.86], [2.03, 7.25, 43.66], [3.55, 7.87, 43.29], [4.93, 4.99, 43.13], [4.13, 7.26, 41.8], [4.34, 5.57, 41.63], [2.82, 4.97, 41.25], [1.78, 4.4, 41.06], [6.44, 8.34, 40.88], [4.78, 8.25, 40.55], [5.48, 5.14, 40.4], [4.64, 7.42, 39.04], [5.6, 5.99, 38.91], [7.24, 6.34, 38.62], [8.31, 6.67, 38.21], [2.14, 6.94, 37.77], [3.59, 7.8, 37.73], [5.03, 4.98, 37.66], [4.47, 7.32, 36.28], [4.85, 5.61, 36.02], [3.37, 4.91, 35.47], [2.31, 4.52, 35.86], [6.66, 8.45, 34.89], [5.08, 8.56, 35.36], [6.17, 5.34, 35.08], [9.11, 11.6, 52.59], [2.07, 10.08, 52.14], [8.22, 8.86, 52.24], [7.0, 8.71, 52.26], [4.25, 13.05, 52.29], [2.71, 12.66, 51.64], [3.5, 9.59, 51.35], [2.99, 12.0, 50.03], [3.88, 10.53, 49.93], [5.55, 10.79, 49.83], [6.59, 11.26, 49.44], [7.65, 11.68, 49.06], [9.17, 12.41, 48.77], [3.33, 9.54, 48.61], [2.54, 11.84, 47.28], [2.75, 10.15, 47.11], [8.49, 9.54, 46.73], [7.45, 8.98, 46.54], [4.85, 12.91, 46.37], [3.19, 12.83, 46.03], [3.89, 9.71, 45.88], [3.09, 12.0, 44.52], [3.99, 10.55, 44.37], [5.65, 10.64, 44.03], [6.66, 11.26, 43.86], [7.7, 11.83, 43.66], [9.22, 12.44, 43.29], [3.34, 9.56, 43.13], [2.54, 11.84, 41.8], [2.75, 10.15, 41.63], [8.49, 9.54, 41.25], [7.45, 8.98, 41.06], [4.85, 12.91, 40.88], [3.19, 12.83, 40.55], [3.89, 9.71, 40.4], [3.04, 11.97, 39.04], [3.95, 10.52, 38.88], [5.57, 10.77, 38.46], [6.65, 11.25, 38.22], [7.73, 11.67, 37.91], [9.22, 12.43, 37.79], [3.3, 9.51, 37.63], [2.71, 11.9, 36.28], [2.91, 10.19, 36.07], [8.7, 9.56, 35.52], [7.67, 9.04, 35.23], [5.2, 12.97, 35.61], [3.57, 13.14, 35.53], [4.13, 9.83, 34.97]], "relaxed_positions_A": [[4.23, 0.49, 8.66], [6.45, 0.96, 7.89], [2.89, 3.33, 10.68], [9.68, 13.71, 10.02], [2.4, 0.8, 10.22], [5.1, 4.31, 9.81], [6.08, 0.9, 12.15], [5.93, 3.47, 12.09], [3.72, 0.01, 12.26], [1.15, 4.33, 12.33], [7.27, 0.0, 14.33], [2.44, 3.43, 14.33], [4.87, 4.2, 14.33], [2.51, 0.88, 14.33], [1.19, 4.32, 16.37], [3.63, 0.0, 16.43], [6.07, 3.43, 16.43], [6.01, 0.89, 16.5], [2.44, 3.43, 18.54], [7.27, 0.0, 18.54], [2.43, 0.77, 18.54], [4.95, 4.31, 18.54], [6.01, 0.89, 20.57], [6.07, 3.43, 20.64], [3.63, 0.0, 20.64], [1.19, 4.32, 20.71], [7.27, 0.0, 22.75], [2.44, 3.43, 22.75], [4.87, 4.2, 22.75], [2.51, 0.88, 22.75], [1.19, 4.32, 24.78], [3.63, 0.0, 24.85], [6.07, 3.43, 24.85], [6.01, 0.89, 24.92], [2.44, 3.43, 26.96], [7.27, 0.0, 26.96], [2.43, 0.77, 26.96], [4.95, 4.31, 26.96], [5.98, 0.94, 28.97], [5.95, 3.54, 29.18], [3.55, 0.04, 29.15], [1.11, 4.35, 28.98], [2.87, 13.58, 30.64], [2.38, 3.46, 30.97], [4.83, 4.13, 31.4], [2.61, 0.94, 31.39], [8.02, 4.26, 32.68], [0.6, 2.02, 33.74], [1.84, 7.35, 8.66], [4.06, 7.82, 7.89], [7.77, 10.19, 10.68], [4.81, 6.84, 10.02], [7.28, 7.66, 10.22], [2.71, 11.17, 9.81], [3.69, 7.76, 12.15], [3.54, 10.33, 12.09], [1.33, 6.87, 12.26], [6.02, 11.19, 12.33], [4.88, 6.86, 14.33], [7.31, 10.29, 14.33], [2.48, 11.06, 14.33], [7.39, 7.74, 14.33], [6.06, 11.18, 16.37], [8.51, 6.86, 16.43], [3.68, 10.29, 16.43], [3.62, 7.75, 16.5], [7.31, 10.29, 18.54], [4.88, 6.86, 18.54], [7.31, 7.63, 18.54], [2.56, 11.17, 18.54], [3.62, 7.75, 20.57], [3.68, 10.29, 20.64], [8.51, 6.86, 20.64], [6.06, 11.18, 20.71], [4.88, 6.86, 22.75], [7.31, 10.29, 22.75], [2.48, 11.06, 22.75], [7.39, 7.74, 22.75], [6.06, 11.18, 24.78], [8.51, 6.86, 24.85], [3.68, 10.29, 24.85], [3.62, 7.75, 24.92], [7.31, 10.29, 26.96], [4.88, 6.86, 26.96], [7.31, 7.63, 26.96], [2.56, 11.17, 26.96], [3.6, 7.73, 28.99], [3.72, 10.3, 29.1], [8.39, 6.91, 29.16], [6.1, 11.21, 29.06], [5.29, 6.57, 30.63], [7.33, 10.36, 31.11], [2.6, 11.07, 31.31], [7.48, 7.81, 31.37], [6.51, 11.7, 33.0], [4.13, 11.0, 33.46], [5.11, 2.29, 52.5], [5.34, 0.77, 52.04], [6.7, 13.27, 52.14], [5.49, 13.12, 52.17], [7.52, 3.73, 52.2], [5.98, 3.34, 51.55], [6.76, 0.27, 51.26], [6.26, 2.68, 49.94], [7.15, 1.21, 49.83], [1.55, 1.48, 49.74], [2.59, 1.95, 49.35], [3.66, 2.37, 48.97], [5.17, 3.09, 48.67], [6.6, 0.22, 48.52], [5.81, 2.52, 47.19], [6.02, 0.83, 47.02], [4.49, 0.23, 46.64], [5.94, 13.38, 46.45], [0.85, 3.6, 46.27], [6.46, 3.51, 45.94], [7.16, 0.4, 45.79], [6.36, 2.69, 44.42], [7.26, 1.23, 44.28], [1.65, 1.32, 43.94], [2.67, 1.95, 43.76], [3.7, 2.51, 43.57], [5.23, 3.13, 43.2], [6.6, 0.24, 43.04], [5.81, 2.52, 41.7], [6.02, 0.83, 41.53], [4.49, 0.23, 41.15], [5.94, 13.38, 40.96], [0.85, 3.6, 40.79], [6.46, 3.51, 40.46], [7.16, 0.4, 40.31], [6.35, 2.68, 38.95], [7.31, 1.26, 38.81], [1.69, 1.53, 38.57], [2.76, 1.94, 38.17], [3.84, 2.29, 37.76], [5.31, 3.11, 37.64], [6.72, 0.25, 37.53], [6.14, 2.58, 36.2], [6.32, 0.89, 35.96], [4.8, 0.22, 35.57], [6.18, 13.5, 35.68], [1.35, 3.84, 36.1], [7.08, 3.78, 35.36], [0.23, 0.46, 34.79], [3.52, 6.86, 52.5], [3.75, 5.34, 52.04], [2.63, 4.12, 52.14], [1.41, 3.97, 52.17], [5.92, 8.31, 52.2], [4.38, 7.91, 51.55], [5.17, 4.84, 51.26], [4.67, 7.26, 49.94], [5.56, 5.78, 49.83], [7.23, 6.05, 49.74], [8.27, 6.52, 49.35], [2.06, 6.94, 48.97], [3.58, 7.67, 48.67], [5.01, 4.8, 48.52], [4.22, 7.09, 47.19], [4.43, 5.4, 47.02], [2.9, 4.8, 46.64], [1.86, 4.23, 46.45], [6.53, 8.17, 46.27], [4.87, 8.09, 45.94], [5.57, 4.97, 45.79], [4.77, 7.26, 44.42], [5.67, 5.8, 44.28], [7.33, 5.9, 43.94], [8.34, 6.52, 43.76], [2.11, 7.09, 43.57], [3.63, 7.7, 43.2], [5.01, 4.82, 43.04], [4.22, 7.09, 41.7], [4.43, 5.4, 41.53], [2.9, 4.8, 41.15], [1.86, 4.23, 40.96], [6.53, 8.17, 40.79], [4.87, 8.09, 40.46], [5.57, 4.97, 40.31], [4.72, 7.25, 38.95], [5.67, 5.81, 38.81], [7.31, 6.17, 38.53], [8.4, 6.46, 38.13], [2.24, 6.69, 37.72], [3.65, 7.61, 37.65], [5.09, 4.81, 37.56], [4.52, 7.16, 36.2], [4.92, 5.44, 35.93], [3.48, 4.72, 35.34], [2.41, 4.31, 35.73], [6.54, 8.42, 34.66], [4.99, 8.41, 35.2], [6.26, 5.16, 35.02], [9.19, 11.44, 52.5], [2.16, 9.92, 52.04], [8.3, 8.69, 52.14], [7.08, 8.55, 52.17], [4.33, 12.88, 52.2], [2.79, 12.49, 51.55], [3.58, 9.42, 51.26], [3.08, 11.83, 49.94], [3.96, 10.36, 49.83], [5.63, 10.63, 49.74], [6.67, 11.1, 49.35], [7.74, 11.51, 48.97], [9.25, 12.24, 48.67], [3.41, 9.37, 48.52], [2.62, 11.67, 47.19], [2.83, 9.98, 47.02], [8.57, 9.37, 46.64], [7.54, 8.81, 46.45], [4.93, 12.75, 46.27], [3.27, 12.66, 45.94], [3.97, 9.55, 45.79], [3.18, 11.84, 44.42], [4.08, 10.38, 44.28], [5.73, 10.47, 43.94], [6.75, 11.1, 43.76], [7.78, 11.66, 43.57], [9.31, 12.27, 43.2], [3.42, 9.39, 43.04], [2.62, 11.67, 41.7], [2.83, 9.98, 41.53], [8.57, 9.37, 41.15], [7.54, 8.81, 40.96], [4.93, 12.75, 40.79], [3.27, 12.66, 40.46], [3.97, 9.55, 40.31], [3.14, 11.81, 38.94], [4.03, 10.34, 38.77], [5.66, 10.53, 38.33], [6.72, 11.09, 38.17], [7.79, 11.58, 37.99], [9.31, 12.28, 37.69], [3.33, 9.31, 37.56], [2.66, 11.67, 36.18], [2.81, 9.97, 36.03], [8.6, 9.2, 35.64], [7.58, 8.83, 35.16], [5.08, 12.99, 35.81], [3.54, 12.76, 35.13], [3.94, 9.6, 34.82]], "largest_force_eV_per_A": 0.238}, "notes_on_the_results": {"warnings": ["Cu₂ZnSiTe₄'s bare levels, and so the dipole, are those of its partly filled plane, and may be far from a real surface's. So may the line-up, where the crystals hardly bond.", "The joined cell has rearranged, moving an atom of Cu in Cu₂ZnSiTe₄ by 2.3 Å, and another search could end elsewhere.", "Alone, the slab of Cu₂ZnSiTe₄ has rearranged, moving an atom of Cu by 2.3 Å. Its bare levels are that slab's, and the work is measured against it."]}, "run_times": ["structure search with the learned potential PET-MAD and D3 (243 atoms): 1,538 s on 16 vCPUs (AMD EPYC).", "r²SCAN+rVV10 potentials and edges of a bulk crystal in our DFT code, 2 runs (8 to 14 atoms): 5 to 8 s each on 16 vCPUs (AMD EPYC).", "HSE06 band edges of a bulk crystal in our DFT code, 2 runs (8 to 14 atoms): 16 to 17 s each on 16 vCPUs (AMD EPYC).", "r²SCAN+rVV10 relaxation of a slab in our DFT code, 4 runs (96 to 243 atoms): 83 to 3,614 s each on 16 vCPUs (AMD EPYC).", "r²SCAN+rVV10 single point of a slab in our DFT code, 3 runs (96 to 243 atoms): 110 to 667 s each on 16 vCPUs (AMD EPYC, Intel Xeon)."]}